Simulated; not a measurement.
{"material": "amorphous Mg₄₈Al₂₇Si₁₅Ti₁₀ oxide", "family": "silicate, aluminate and oxynitride glasses", "design": {"Al": 27, "Mg": 48, "Sr": 0, "La": 0, "Y": 0, "Sc": 0, "Ta": 0, "Ti": 10, "nitrogen": 0}, "nominal_atomic_percent": {"Mg": 20.13, "Al": 11.32, "Si": 6.29, "Ti": 4.19, "O": 58.07}, "method": "One small cell of this glass, which a learned potential quenched from the melt. r²SCAN in the DFT code relaxed the atoms without spin, in a cell whose volume the potential had set, and HSE06 was run on the result. A gap lies between a cell's highest filled and lowest empty levels at Γ, so tail and defect states count. The formation energy is from the elements' crystals and O₂ and N₂ molecules, with no correction. The quench is many orders of magnitude faster than any real melt's, and the glass has no hydrogen or pores, so a deposited film may be denser or lighter. This composition may crystallise or unmix when it is really melted.", "check_against_measurements": "None of these values has been checked against measurements.", "atoms_in_the_cell": {"Al": 8, "Mg": 16, "O": 46, "Si": 5, "Ti": 4}, "shows_crystalline_order": false, "formation_energy_ev_per_atom": -3.02, "r2scan_gap_ev": 3.928, "hse06_gap_ev": 5.26, "relaxation": {"converged": true, "steps": 14, "energy_change_ev": -0.134, "largest_force_left_ev_per_angstrom": 0.037}, "structure_from_the_learned_potential": {"cubic_cell_side_angstrom": 9.786, "positions_angstrom": {"Al": [[9.307, 3.213, 8.061], [3.462, 7.289, 5.722], [6.438, 0.809, 3.719], [8.718, 7.84, 5.072], [1.815, 6.251, 0.766], [1.839, 2.719, 3.966], [4.264, 4.043, 0.316], [8.511, 8.643, 2.018]], "Mg": [[3.219, 1.855, 8.171], [5.777, 7.878, 3.774], [1.489, 8.468, 3.171], [6.765, 5.238, 5.207], [9.069, 6.418, 8.093], [4.415, 3.353, 5.934], [0.289, 0.536, 0.099], [1.117, 3.513, 1.042], [0.702, 5.33, 5.414], [6.216, 7.994, 6.958], [6.451, 6.484, 0.6], [6.71, 1.626, 6.962], [3.412, 8.911, 8.564], [3.529, 5.449, 3.322], [6.11, 1.167, 0.369], [0.894, 8.845, 6.704]], "O": [[2.628, 4.674, 0.248], [8.182, 4.616, 8.387], [4.55, 6.524, 4.61], [4.737, 1.484, 6.807], [7.73, 9.612, 0.454], [3.173, 9.309, 2.368], [5.11, 9.707, 4.487], [4.337, 8.222, 6.939], [8.667, 5.139, 4.456], [7.046, 7.31, 5.328], [6.732, 2.532, 8.776], [2.409, 8.566, 5.037], [0.275, 2.104, 4.455], [6.101, 2.013, 2.41], [2.573, 6.908, 2.277], [3.386, 3.739, 7.701], [4.619, 4.274, 2.032], [2.236, 0.678, 9.623], [2.069, 4.433, 4.22], [2.416, 0.283, 7.17], [9.67, 7.058, 6.324], [0.682, 4.202, 7.147], [5.183, 7.318, 1.896], [7.404, 1.563, 4.958], [0.963, 6.206, 8.993], [0.476, 5.229, 1.715], [9.269, 9.547, 5.448], [4.602, 9.465, 0.44], [6.959, 9.645, 7.677], [0.175, 2.517, 9.501], [8.047, 6.985, 1.531], [7.227, 4.541, 2.257], [9.463, 7.482, 3.515], [9.519, 8.999, 8.433], [6.125, 4.229, 6.812], [2.13, 2.292, 2.222], [7.342, 7.365, 8.635], [5.647, 4.926, 9.384], [7.278, 9.191, 3.138], [0.304, 9.329, 1.781], [5.617, 3.838, 4.328], [8.831, 1.999, 6.89], [4.277, 2.282, 0.203], [3.126, 1.937, 4.865], [3.095, 7.464, 0.039], [2.457, 6.137, 6.547]], "Si": [[5.956, 3.649, 2.766], [6.622, 4.093, 8.345], [8.985, 1.382, 5.379], [7.927, 8.932, 8.752], [3.833, 8.084, 1.401]], "Ti": [[8.784, 5.686, 2.692], [3.205, 1.055, 1.262], [2.1, 5.046, 7.946], [3.665, 0.376, 5.674]]}}, "structure_relaxed_by_dft": {"cubic_cell_side_angstrom": 9.786, "positions_angstrom": {"Al": [[9.345, 3.191, 8.046], [3.461, 7.305, 5.723], [6.42, 0.842, 3.709], [8.739, 7.827, 5.094], [1.824, 6.266, 0.765], [1.825, 2.739, 3.969], [4.218, 4.014, 0.158], [8.401, 8.747, 1.908]], "Mg": [[3.227, 1.846, 8.196], [5.753, 7.907, 3.783], [1.478, 8.454, 3.169], [6.801, 5.186, 5.16], [9.06, 6.41, 8.124], [4.433, 3.375, 5.961], [0.267, 0.549, 0.128], [1.099, 3.519, 1.056], [0.687, 5.344, 5.4], [6.246, 7.921, 6.952], [6.46, 6.24, 0.867], [6.714, 1.598, 6.943], [3.502, 8.892, 8.551], [3.512, 5.455, 3.292], [6.08, 1.177, 0.355], [0.9, 8.859, 6.736]], "O": [[2.587, 4.684, 0.23], [8.211, 4.584, 8.346], [4.509, 6.545, 4.584], [4.73, 1.508, 6.812], [7.703, 9.65, 0.402], [3.154, 9.307, 2.346], [5.093, 9.743, 4.488], [4.375, 8.209, 6.922], [8.674, 5.025, 4.431], [7.064, 7.274, 5.278], [6.736, 2.506, 8.744], [2.398, 8.593, 5.078], [0.271, 2.1, 4.45], [6.115, 2.057, 2.394], [2.571, 6.918, 2.267], [3.493, 3.777, 7.866], [4.569, 4.274, 1.933], [2.207, 0.7, 9.676], [2.059, 4.447, 4.218], [2.464, 0.259, 7.222], [9.672, 7.042, 6.362], [0.754, 4.16, 7.136], [5.173, 7.324, 1.915], [7.396, 1.571, 4.96], [0.959, 6.207, 8.996], [0.479, 5.244, 1.733], [9.272, 9.536, 5.438], [4.606, 9.464, 0.448], [6.971, 9.612, 7.618], [0.155, 2.516, 9.514], [8.059, 7.043, 1.592], [7.112, 4.688, 2.229], [9.588, 7.339, 3.626], [9.522, 9.033, 8.449], [6.155, 4.207, 6.783], [2.117, 2.305, 2.241], [7.385, 7.368, 8.623], [5.685, 4.896, 9.356], [7.252, 9.221, 3.126], [0.241, 9.329, 1.817], [5.547, 3.873, 4.282], [8.854, 1.979, 6.884], [4.282, 2.244, 0.182], [3.095, 1.97, 4.911], [3.094, 7.482, 0.027], [2.486, 6.115, 6.562]], "Si": [[5.895, 3.694, 2.717], [6.653, 4.066, 8.318], [8.979, 1.371, 5.365], [7.926, 8.934, 8.719], [3.842, 8.097, 1.39]], "Ti": [[8.853, 5.754, 2.75], [3.189, 1.067, 1.271], [2.1, 5.058, 7.959], [3.66, 0.415, 5.674]]}}, "run_times": ["a learned potential's quench at 7 K/ps in LAMMPS, 4 melts to a run, 4 runs (396 to 403 atoms): 4,832 to 4,891 s each on 4 vCPUs (AMD EPYC).", "a learned potential's quench of 6 small cells in LAMMPS (81 atoms): 239 s on 4 vCPUs (AMD EPYC).", "r²SCAN relaxation, 6 runs (79 to 83 atoms): 29 to 196 s each on 16 vCPUs (AMD EPYC, Intel Xeon).", "r²SCAN single point, 6 runs (79 to 83 atoms): 8 to 26 s each on 16 vCPUs (AMD EPYC, Intel Xeon).", "HSE06 single point, 6 runs (79 to 83 atoms): 29 to 112 s each on 16 vCPUs (AMD EPYC)."]}